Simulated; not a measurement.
{"series": "Local modes of C_O–N_O(0) across hosts", "what_changes": "the host", "about": "These values are gathered from the members' own records, and the series may have further members that aren't given here. A pair of members is compared in the methods that have both. The methods disagree on it if two put it in opposite orders, each by more than any stated margin, and it's otherwise too close to tell if one is within that margin. Signs are counted likewise. A percentage is null where the mean size is within the margin. Agreement between methods doesn't show that they're right.", "quantities": [{"quantity": "the harmonic wavenumber of the highest local vibrational mode of the defect's light atoms and their neighbours, in cm⁻¹", "methods_and_checks": ["Plane-wave PAW DFT in VASP, by finite displacements, in cells of 64 to 224 sites. Each method relaxes the defect itself, on one fixed lattice. A mode counts as local only outside the host's phonon bands, so a defect with none may still vibrate faster than one whose mode lies in a gap between them. Another method's value is for the mode that is highest in r²SCAN, though it may not be that method's own highest. It's r²SCAN's value times their ratio, which may be from a smaller cell or fewer k-points. A small v is a vacancy. For modes of heavier atoms, r²SCAN passed a check against 45 measured lines in semiconductors, with none in an oxide. It found no mode for one. Its harmonic values of the rest were 2.0% off on average and 9% at worst, and its changes between defects in one host were 8% off, with the right sign in 269 of the 270 that were over 3%. HSE06 was about 2% off, and PBEsol and RPBE 3 to 4% too low."], "members": [{"member": "polar orthorhombic HfO₂", "note": "In r²SCAN it lies 25% above the host's phonon bands. The light atom with the largest share is C (57%), which is nearest to N at 1.46 Å and Hf at 2.17 Å.", "r²SCAN": 979.0, "HSE06": 1026.0, "PBEsol": 1011.0, "RPBE": 986.0}, {"member": "α-Al₂O₃", "note": "In r²SCAN it lies 9% above the host's phonon bands. The light atom with the largest share is C (63%), which is nearest to N at 1.56 Å and Al at 1.93 Å.", "r²SCAN": 955.0, "HSE06": 969.0, "PBEsol": 955.0, "RPBE": 954.0}, {"member": "α-quartz SiO₂", "note": "In r²SCAN it lies in the gap between the host's phonon bands, from 861 to 1062 cm⁻¹. The light atom with the largest share is N (12%), which is nearest to C at 1.47 Å and Si at 1.75 Å.", "r²SCAN": 975.0, "HSE06": 986.0, "PBEsol": 950.0, "RPBE": 943.0}], "agreement": {"margin": 10.0, "all methods": {"on_each_member's_sign": {"agree": 3, "disagree": 0}, "on_each_pair's_order": {"agree": 1, "disagree": 1, "too_close_to_tell": 1}}, "HSE06 against r²SCAN": {"on_each_member's_sign": {"agree": 3, "disagree": 0}, "on_each_pair's_order": {"agree": 2, "disagree": 0, "too_close_to_tell": 1}, "mean_difference": 24.0, "mean_absolute_difference_as_percent_of_the_mean_size": 2.5, "mean_absolute_difference_in_changes_between_members_as_percent_of_their_mean_size": 150.0}, "PBEsol against r²SCAN": {"on_each_member's_sign": {"agree": 3, "disagree": 0}, "on_each_pair's_order": {"agree": 1, "disagree": 0, "too_close_to_tell": 2}, "mean_difference": 2.33, "mean_absolute_difference_as_percent_of_the_mean_size": 2.0, "mean_absolute_difference_in_changes_between_members_as_percent_of_their_mean_size": 237.5}, "RPBE against r²SCAN": {"on_each_member's_sign": {"agree": 3, "disagree": 0}, "on_each_pair's_order": {"agree": 1, "disagree": 1, "too_close_to_tell": 1}, "mean_difference": -8.67, "mean_absolute_difference_as_percent_of_the_mean_size": 1.4, "mean_absolute_difference_in_changes_between_members_as_percent_of_their_mean_size": 162.5}}}]}